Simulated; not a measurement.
{"property": "segregation of a dopant, solute or vacancy to a planar fault", "host": "Ta", "host_structure": "bcc", "fault": "top of the slip by 1/2[1 -1 1] on (1 1 0)", "guest": "Mg on a site of Ta", "series": ["Guests on sites of Ta at the top of the slip by 1/2[1 -1 1] on (1 1 0) in bcc Ta"], "definition": "A segregation energy is that of the cell with the guest at a site, less that with it at the reference, 10.6 Å from the fault's middle. A negative one means that the fault binds the guest. The crystal has slipped by 0.50 of the vector, where its energy is highest, so a negative one lowers the barrier to slip.", "method": "r²SCAN, with plane waves and PAW, in a fixed periodic cell of 108 sites, in which the faults lie 21 Å apart and the guest 9.3 Å from its images. The learned potential PET-MAD, which knows no charge, relaxed 15 starts, with the guest or its neighbours pushed off each site. r²SCAN relaxed every atom, from each ideal site, keeping each start's symmetry, with each atomic plane's centre held sideways. The plane waves faded out smoothly about a cutoff of 330 eV, with Gaussian smearing of 0.2 eV, and energies are taken to zero width. It was relaxed on 4×3×1 k-points, and its energy is on 7×6×2 (generalised). The DFT code's search for lower electronic states ran on each final structure, on the coarser mesh, and included magnetic ones. PBEsol and RPBE repeated the main sites as single points on r²SCAN's structures, at 300 and 300 eV. The structures were scaled by 0.993 for PBEsol and 1.010 for RPBE, which brings the pure host to that functional's own volume. There is no spin–orbit coupling, and no vibration or temperature. Neighbours are listed out to 3.49 Å, or to 1.22 times the nearest one's distance if that is more.", "known_errors": "These segregation energies haven't been checked against measurements. Wider or longer cells, or denser k-meshes, moved the energies of ten substitutional solutes in nonmagnetic elemental metals by 0.005 eV (5%) on average, and at most by 0.02. Larger cells weren't tried in compounds. A search with three times the starts and no symmetry changed one of 13 cases drawn at random, none of them an interstitial, by over 0.01 eV. That was Ni in TiN, by 0.06, which can leave its site in several directions. A metal's expansion is an estimate, corrected by the finer mesh's stress and a guessed stiffness, and can differ by 0.05 Å from its relaxed structure's.", "segregation_energy_on_the_site_nearest_the_fault's_middle_eV": {"r2SCAN": -0.114, "PBEsol": -0.106, "RPBE": -0.104}, "agreement": "The methods agree on the sign. They span 0.01, or 9% of their mean size.", "sites": [{"height_ang": -1.24, "segregation_energy_eV": {"r2SCAN": -0.114, "PBEsol": -0.106, "RPBE": -0.104}, "r2SCAN": {"without_the_guest": {"neighbours_ang": "6 Ta at 2.863, 2 Ta at 2.870, 2 Ta at 3.305, 2 Ta at 3.312", "bader_charge_e": -0.02}, "neighbours_ang": "1 Ta at 2.888, 1 Ta at 2.893, 1 Ta at 2.916, 2 Ta at 2.923, 2 Ta at 2.935, 1 Ta at 2.944, 1 Ta at 3.258, 1 Ta at 3.265, 1 Ta at 3.280, 1 Ta at 3.294", "move_off_the_site_ang": 0.08, "bader_charge_e": 1.52, "segregation_on_the_coarser_mesh_eV": -0.109}}, {"height_ang": -3.59, "segregation_energy_eV": {"r2SCAN": -0.005, "PBEsol": 0.012, "RPBE": 0.002}, "r2SCAN": {"without_the_guest": {"neighbours_ang": "2 Ta at 2.848, 4 Ta at 2.862, 2 Ta at 2.870, 2 Ta at 3.292, 2 Ta at 3.305, 2 Ta at 3.312", "bader_charge_e": 0.02}, "neighbours_ang": "1 Ta at 2.905, 3 Ta at 2.913, 3 Ta at 2.924, 1 Ta at 2.929, 1 Ta at 3.298, 2 Ta at 3.305, 3 Ta at 3.311", "move_off_the_site_ang": 0.01, "bader_charge_e": 1.53, "segregation_on_the_coarser_mesh_eV": -0.006}}, {"height_ang": -5.91, "segregation_energy_eV": {"r2SCAN": 0.05}, "r2SCAN": {"without_the_guest": {"neighbours_ang": "2 Ta at 2.848, 4 Ta at 2.862, 2 Ta at 2.867, 2 Ta at 3.292, 4 Ta at 3.307", "bader_charge_e": 0.01}, "neighbours_ang": "4 Ta at 2.914, 2 Ta at 2.918, 2 Ta at 2.923, 2 Ta at 3.303, 3 Ta at 3.313, 1 Ta at 3.320", "move_off_the_site_ang": 0.02, "bader_charge_e": 1.53, "segregation_on_the_coarser_mesh_eV": 0.072}}, {"height_ang": -8.25, "segregation_energy_eV": {"r2SCAN": -0.011}, "r2SCAN": {"without_the_guest": {"neighbours_ang": "6 Ta at 2.862, 2 Ta at 2.867, 6 Ta at 3.306", "bader_charge_e": 0.0}, "neighbours_ang": "3 Ta at 2.921, 4 Ta at 2.929, 1 Ta at 2.932, 4 Ta at 3.312, 1 Ta at 3.317, 1 Ta at 3.323", "move_off_the_site_ang": 0.0, "bader_charge_e": 1.53, "segregation_on_the_coarser_mesh_eV": 0.004}}, {"height_ang": -10.59, "role": "the reference", "stands_at_eV": 0.0, "r2SCAN": {"without_the_guest": {"neighbours_ang": "8 Ta at 2.862, 6 Ta at 3.305", "bader_charge_e": 0.0}, "neighbours_ang": "2 Ta at 2.923, 6 Ta at 2.929, 2 Ta at 3.306, 4 Ta at 3.316", "move_off_the_site_ang": 0.0, "bader_charge_e": 1.53}}], "change_in_the_fault's_energy_for_each_percent_of_those_sites_mJ_per_m2": {"about": "It's an estimate for dilute guests spread at random, with no segregation. One part sums the energies on the 6 atomic planes of Ta nearest the fault, and is uncertain by about 1.4, from the reference alone. The other is from the fault's own stress, as each per cent changes the lattice by +0.028%, taken as alike along all axes.", "r2SCAN": -2.6, "its_parts": {"from_the_sites": -2.9, "from_the_lattice": 0.3}}, "relaxation_volume_at_the_reference_from_the_cell's_pressure_r2SCAN_ang3": 1.5, "clean_fault_r2SCAN": {"energy_mJ_per_m2": 765, "expansion_along_the_normal_ang": 0.14, "volume_for_each_site_ang3": 18.17}, "perfect_crystal_r2SCAN": {"space_group": "Im-3m (229)", "unstrained_cell_to_which_the_indices_refer": {"a_ang": 3.305, "b_ang": 3.305, "c_ang": 3.305, "alpha": 90.0, "beta": 90.0, "gamma": 90.0}, "bulk_modulus_at_fixed_shape_and_sites_GPa": 200}, "structures_r2SCAN": {"about": "The atoms are those nearest the guest, in Å from it, with z along the fault's normal.", "cell_ang": [[7.633, -5.397, 0.0], [1.908, 10.794, 0.0], [-1.431, 0.0, 21.175]], "at_a_height_of_-1.24_ang": ["Mg 0.000 0.000 0.000", "Ta -0.990 -1.362 -2.346", "Ta 0.984 1.380 -2.345", "Ta 2.915 -0.011 0.067", "Ta 0.948 -2.763 0.080", "Ta -2.922 0.029 0.067", "Ta -0.954 2.773 0.088", "Ta 1.436 0.051 2.560", "Ta -1.450 -0.026 2.561", "Ta 1.907 -1.350 -2.271", "Ta -1.911 1.366 -2.267", "Ta -1.918 -2.660 0.063", "Ta 1.911 2.683 0.063", "Ta -0.491 -2.714 2.569", "Ta 0.486 2.727 2.575", "Ta 2.369 -2.644 2.568", "Ta -2.379 2.668 2.571", "Ta -0.003 0.007 -4.611", "Ta -0.003 -4.037 -2.262", "Ta -0.004 4.053 -2.260", "Ta 3.818 1.352 -2.275", "Ta -3.825 -1.336 -2.276", "Ta -3.820 2.707 0.098", "Ta -4.291 0.019 2.570", "Ta -3.341 -2.712 2.559", "Ta 3.340 2.725 2.560", "Ta 0.483 -1.334 4.898", "Ta -0.491 1.349 4.899"], "at_the_reference": ["Mg 0.000 0.000 0.000", "Ta 2.923 -0.003 -0.002", "Ta -2.923 0.003 0.002", "Ta -0.978 2.761 0.000", "Ta 0.979 1.377 -2.393", "Ta -0.979 -1.377 2.393", "Ta 0.978 -2.761 0.000", "Ta 0.976 1.377 2.395", "Ta -0.976 -1.377 -2.395", "Ta 1.909 2.699 -0.001", "Ta -1.909 -2.699 0.001", "Ta -1.911 1.355 -2.345", "Ta 1.911 -1.355 2.345", "Ta -1.914 1.358 2.344", "Ta 1.914 -1.358 -2.344", "Ta 3.816 1.342 2.339", "Ta -3.816 -1.342 -2.339", "Ta -0.006 4.048 -2.338", "Ta 0.006 -4.048 2.338", "Ta 3.816 -2.699 0.000", "Ta -0.003 4.049 2.338", "Ta 3.818 1.345 -2.340", "Ta -3.818 -1.345 2.340", "Ta 0.003 -4.049 -2.338", "Ta 0.001 0.001 -4.680", "Ta -0.001 -0.001 4.680"]}, "run_times": ["r²SCAN relaxation of the perfect crystal, in the DFT code (1 atoms): 18 s on 8 vCPUs (AMD EPYC).", "r²SCAN single points of the perfect crystal, in the DFT code (9 atoms): 131 s on 8 vCPUs (AMD EPYC).", "r²SCAN relaxations and single points along a slip, in the DFT code (9 atoms): 742 s on 16 vCPUs (AMD EPYC).", "a search of a guest's sites and forms on the learned potential PET-MAD (108 atoms): 45 s on 16 vCPUs (AMD EPYC).", "r²SCAN runs of the wide cell without a guest, in the DFT code, 2 runs (108 atoms): 666 to 974 s each on 16 vCPUs (AMD EPYC, Intel Xeon).", "r²SCAN relaxation and single point of a guest at one site, in the DFT code, 5 runs (108 atoms): 2,336 to 12,975 s each on 16 vCPUs (AMD EPYC, Intel Xeon, Intel Xeon 6975P-C).", "PBEsol search for the perfect crystal's volume, in the DFT code (1 atoms): 7 s on 8 vCPUs (AMD EPYC).", "PBEsol single points on r²SCAN's structures, in the DFT code, 3 runs (108 atoms): 998 to 1,576 s each on 16 vCPUs (Intel Xeon, Intel Xeon 6975P-C).", "RPBE search for the perfect crystal's volume, in the DFT code (1 atoms): 6 s on 8 vCPUs (AMD EPYC).", "RPBE single points on r²SCAN's structures, in the DFT code, 3 runs (108 atoms): 1,224 to 1,886 s each on 16 vCPUs (Intel Xeon, Intel Xeon 6975P-C)."]}